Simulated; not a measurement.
{"formula": "Ra2CaPaO6", "space_group": "C2/m", "property": "band gap", "method": {"name": "HSE06, without phonons or spin–orbit coupling", "program": "dft"}, "notes": ["HSE06 exaggerates a metal's splitting of the spins, and can make a half-metal of one that really has no such gap, or no moments.", "The calculation keeps the crystal's symmetry, so it could miss a gap that needs orbitals or charges to order, or atoms to pair.", "The remaining notes are on the crystal's structure and ground state.", "Nearly all the compounds of Ra from which the hull is built are copies of like elements' compounds, so a missing competing phase is likelier than usual.", "Few compounds of Pa have been made, so a missing competing phase is likelier than usual.", "Without a U, r²SCAN can turn an insulating oxide or halide with moments into a metal.", "r²SCAN can give a metal moments that are too large, or that the real one lacks, and can choose the wrong order."], "caution": "Some of these results are doubtful; see the notes after them.", "structure": {"cell": {"a": 10.856, "b": 6.216, "c": 6.319, "beta": 125.43}, "sites": [["Ra", "4i", 0.2517, 0, 0.7549], ["Ca", "2a", 0, 0, 0], ["Pa", "2d", 0, 0.5, 0.5], ["O", "4i", 0.26, 0, 0.316], ["O", "8j", 0.0311, 0.2602, 0.7715]], "relaxed_in": "r²SCAN", "starting_structure": "a guess, made by putting other elements into another crystal's structure, with its cell estimated from like compounds, by learned potentials and a fit to DFT's volumes"}, "values": {"band_gap_eV": 0.0, "gap_of_one_spin_eV": 5.6, "sizes_of_the_largest_moments_within_atomic_spheres_μB": {"O": 0.18}}, "ground_state": {"method": "r²SCAN", "program": "dft", "energy_above_hull_meV_per_atom": 6, "band_gap_eV": 0.0, "band_gap_with_spin_orbit_eV": 0.0, "magnetic_order": "ferromagnetic", "kind_of_order_is_decided_in_this_method": false}, "notes_on_the_results": {"notes": ["The bands touch, cross or nearly do, so any gap is under 0.05 eV.", "The band edges aren't followed once the gap has closed, so how far the bands overlap or have crossed is unknown.", "It is a half-metal in HSE06: the majority spin has a gap of 5.60 eV, with the Fermi level about 0.3 eV above the gap's lower edge.", "In r²SCAN it is a half-metal too.", "The remaining notes are on the crystal's structure and ground state.", "The crystal's relaxation began in space group P2_1/c with 20 atoms in the primitive cell, and ended within 0.03 Å of the higher symmetry of space group C2/m.", "The magnetic order is undecided, since a rougher run with opposed spins, which are slight within the atomic spheres, ended near or below parallel spins and wasn't followed up.", "Spin–orbit coupling takes the ground state's density of states at the Fermi level from 0.57 to 0.74 per eV per atom. So large a change may come from a sharp peak, and is then unreliable.", "Spin–orbit coupling takes the ground state's largest spin moment from 0.15 to 0.07 μB."], "on_the_method": {"known_error": "In our tests HSE06 and r²SCAN disagreed on which magnets are half-metals, as on Co₂MnSi and Co₂FeSi, and we have no test of one spin's gap against measurement."}}, "run_times": {"this_property": ["HSE06 single point with band energies, 2 runs (10 atoms, 108 k-points, spin-polarised): 7.9 min (bands at 10 k-points) and 9.1 min (bands at 11 k-points) on 32 vCPUs (AMD EPYC).", "PBEsol+U single point (10 atoms, 16 k-points, spin-polarised): 5 s on 4 vCPUs (AMD EPYC).", "HSE06 single point (10 atoms, 108 k-points, spin-polarised): 72 min on 16 vCPUs (AMD EPYC).", "Together these used 28 vCPU-hours."]}}